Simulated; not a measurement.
{"formula": "Cu3MnCr8Se16", "space_group": "R3m", "property": "orbital make-up of the electronic states", "method": {"name": "r²SCAN, with Löwdin's projections of the states", "program": "our DFT code", "known_error": "In our tests on 61 crystals, our DFT code and VASP agreed within 0.05 eV on a centre and 1 point on a share nine times in ten, but another choice of orbitals often changes a share by 10 to 60% of itself, and typically moves a centre by 0.1 eV, or by 0.3 for an early metal's d and 0.7 for a metal's p."}, "notes": ["Our DFT code projects the states on free atoms' orbitals, made orthogonal by Löwdin's method, and our own script averages over energy, so counts and shares are approximate.", "A shell's centre is the mean energy of the middle 80% of its filled states, over all its element's atoms, and its marks are the means around their 10% and 90% points. Its count includes its share of the bonds, so a formally empty shell has one too.", "Energies are from the Fermi level, and states are counted down to −12 eV, or −17 for Cr 3d and Se 4p. A shell may have gaps between its marks, so its centre is a mean and needn't be a level. Weight in a distant band can pull a mark far out, and the centre too.", "Densities of states are of both spins, and are converged to about 5%, except beside narrow peaks and in dips. Those at the Fermi level are averaged over about 0.1 eV, so beside a steep edge they take in its tail.", "The rest of the states lies in shells that aren't named, such as most elements' outer s, or in no orbital, as between the atoms. Most metals' empty p shells aren't projected on, so their neighbours' counts and shares take in part of that weight.", "These states are calculated without spin–orbit coupling, which would split Se 4p.", "The remaining notes are on the crystal's structure and ground state.", "Without a U, r²SCAN can turn an insulating sulfide or selenide with moments into a metal, as r²SCAN did GaV₄S₈ in our tests, though most such metals had no gap in HSE06 either.", "r²SCAN can give a metal moments that are too large, or that the real one lacks, and can choose the wrong order."], "structure": {"cell": {"a": 7.382, "c": 36.198}, "sites": [["Cu", "3a", 0, 0, 0], ["Cu", "3a", 0, 0, 0.1251], ["Cu", "3a", 0, 0, 0.5004], ["Mn", "3a", 0, 0, 0.6255], ["Cr", "3a", 0, 0, 0.3142], ["Cr", "3a", 0, 0, 0.8119], ["Cr", "9b", 0.1651, 0.8349, 0.3971], ["Cr", "9b", 0.165, 0.835, 0.8946], ["Se", "3a", 0, 0, 0.1908], ["Se", "3a", 0, 0, 0.4347], ["Se", "3a", 0, 0, 0.6933], ["Se", "3a", 0, 0, 0.9335], ["Se", "9b", 0.1531, 0.8469, 0.2691], ["Se", "9b", 0.1576, 0.8424, 0.7699], ["Se", "9b", 0.1763, 0.8237, 0.0228], ["Se", "9b", 0.1765, 0.8235, 0.5215]], "relaxed_in": "r²SCAN", "starting_structure": "a guess, made by putting other elements into another crystal's structure, and relaxing or resizing it with learned potentials"}, "values": {"filled_shells": {"Cu 3d": {"electrons_per_atom": 9.7, "centre_eV": -2.15, "lower_mark_eV": -3.6, "upper_mark_eV": -0.9}, "Mn 3d": {"electrons_per_atom": 5.3, "centre_eV": -3.34, "lower_mark_eV": -4.7, "upper_mark_eV": -1.6}, "Cr 3d": {"electrons_per_atom": 4.7, "centre_eV": -2.16, "lower_mark_eV": -4.8, "upper_mark_eV": -0.9}, "Se 4p": {"electrons_per_atom": 4.6, "centre_eV": -3.07, "lower_mark_eV": -5.0, "upper_mark_eV": -1.0}}, "states_at_the_fermi_level_per_eV_per_atom": 0.34, "mean_states_per_eV_per_atom_in_ranges_from_the_fermi_level": {"−1.5 to 0 eV": 0.88, "−0.3 to 0 eV": 0.27, "0 to 0.3 eV": 0.25, "0 to 1.5 eV": 0.13}, "shares_at_the_fermi_level_percent": {"Se 4p": 64, "Cr 3d": 18, "Cu 3d": 12, "Mn 3d": 2, "the rest": 4}, "states_at_the_fermi_level_per_eV_per_atom_of_its_element": {"Cu 3d": 0.39, "Mn 3d": 0.16, "Cr 3d": 0.22, "Se 4p": 0.38}}, "ground_state": {"method": "r²SCAN", "program": "our DFT code", "energy_above_hull_meV_per_atom": 2, "magnetic_order": "ferromagnetic"}, "notes_on_the_results": {"notes": ["Within 1.5 eV of the Fermi level the density of states, per eV and atom and averaged over about 0.1 eV, is highest (1.86) at −1.40 eV. It stays above half of that from −2.63 to −0.88 eV, which reaches beyond those 1.5 eV. Unaveraged, it is under 0.002, as in a gap or a very light band, from about +0.57 to +1.07 eV.", "The remaining notes are on the crystal's structure and ground state.", "The ground state's Fermi level lies about 0.6 eV below a gap of about 0.5 eV, with 3 holes between them for every 28 atoms."]}, "run_times": {"this_property": ["Our DFT code, r²SCAN single point with density of states (28 atoms, 6×6×6 k-mesh, 11×11×11 k-mesh for the density of states, spin-polarised): 17 min on 16 vCPUs (AMD EPYC)."]}}